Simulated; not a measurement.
{"material": "I-4 ZnAl₂Te₄(100) on F-43m NbRuSb(100)", "family": "junctions of semiconductors and insulators", "design": {"substrate": "NbRuSb", "film": "ZnAl2Te4", "fit": 1}, "method": "One abrupt interface between two stoichiometric slabs in vacuum, at 0 K, with the film strained to the substrate. Indices are on the axes of each space group's standard setting. Each crystal was relaxed beforehand in r²SCAN+rVV10 in VASP. The learned potential PET-MAD ranked its faces and endings, and with D3 chose the arrangement, and but for magnetic metals and some other magnets set the film's thinning and inner displacements and each slab's far face, which DFT holds as they are. r²SCAN+rVV10 in our DFT code (PAW, 480 eV, dipole correction) relaxed up to 6 Å on each side of the interface, and the same atoms of each slab alone, for up to three pairs of endings. The values are those of the pair with the highest work of separation less the cost of its two cuts, which is the potential's less what the bare slabs gain in DFT. Band edges are those of the unstrained bulk crystals in HSE06, plus any spin–orbit shift from r²SCAN in VASP, lined up by the atoms' potentials in each slab's middle, and followed to the interface along any field there.", "check_against_measurements": {"summary": "The valence offsets were compared with published measurements on 103 pairs, whatever face was measured, and the conduction offsets on 40, many of them derived from measured gaps. They were 0.91 and 0.93 eV off (root mean square). Half of the valence offsets were within 0.38 eV, but 19 missed by over 1 eV, and the worst by 3.9 eV. Sorted afterwards, those with a face that is said to be made neutral by a partly filled plane, or with a warning of a field, did no better than predicting no change, and those with a gap of over 6 eV were about 1.2 eV off. The work and the dipole are unchecked. About a fifth of the library was added after this comparison: most of its magnets, ordered alloys and semimetals, every crystal of over 24 atoms, and those with Pr, Nd or a noble gas.", "properties": {"valence offset": {"bar": "missed, with a mean error in a change of 0.92 eV, against a bar of 0.35 and 1.76 for predicting no change", "least_change_taken_as_resolved": "0.95 eV"}, "conduction offset": {"bar": "missed, with a mean error in a change of 0.70 eV, against a bar of 0.35 and 1.42 for predicting no change", "least_change_taken_as_resolved": "0.95 eV"}}}, "known_limit": "Our DFT code often warns that a k-mesh, which is shifted off Γ, lacks the crystal's symmetry. For 107 bulk crystals with that warning, the HSE06 gaps were within 0.1 eV of VASP's. Its effect on the slabs is untested.", "warnings": ["Nothing tests how far the two crystals would react in time, or whether this interface could be grown. Other faces, endings or oxygen contents can give very different values."], "caution": "Some of these results are doubtful; see the notes after them.", "substrate": {"formula": "NbRuSb", "space_group": "F-43m", "lattice_lengths_A": [6.15, 6.15, 6.15], "face": "(100)", "cells_in_the_ending": 2, "outer_planes_before_relaxing": "Ru, Nb₂Sb₂ at 1.5 Å", "on_the_relaxed_bare_face": "each element's outermost atom lies at a depth of 0.0 Å for Ru, 1.0 Å for Sb and 1.3 Å for Nb", "hse06_gap_eV": 0.99, "r2scan_rvv10_gap_without_spin_orbit_coupling_eV": 0.56, "spin_orbit_coupling_included": true, "bare_ionisation_energy_eV": 4.56, "bare_electron_affinity_eV": 3.56}, "film": {"formula": "ZnAl2Te4", "space_group": "I-4", "lattice_lengths_A": [6.006, 6.006, 11.836], "face": "(100)", "cells_in_the_ending": 1, "outer_planes_before_relaxing": "Te₂, ZnAl₂ at 1.6 Å (the cut goes through a plane of Te₄, and leaves it partly filled, with Te₂)", "on_the_relaxed_bare_face": "each element's outermost atom lies at a depth of 0.0 Å for Te, 1.5 Å for Al and 2.0 Å for Zn", "note": "The lattice lengths are the unstrained crystal's, and the bare levels the strained film's.", "hse06_gap_eV": 2.2, "r2scan_rvv10_gap_without_spin_orbit_coupling_eV": 2.06, "spin_orbit_coupling_included": true, "bare_ionisation_energy_eV": 6.13, "bare_electron_affinity_eV": 3.93}, "fit": "1 cell of ZnAl₂Te₄(100) on 4 of NbRuSb(100), with [010] along [001], in 75.6 Å² and 138 atoms; the film is strained by +3.9% and +2.4% in the plane and −3.1% along its normal", "values": {"valence_offset_eV": 0.3, "conduction_offset_eV": 1.51, "work_of_separation_J_per_m2": 1.24, "shortest_distance_across_A": 2.51, "interface_dipole_eV": 1.88, "alignment": "staggered (type II), with the lower conduction edge in NbRuSb and the higher valence edge in ZnAl₂Te₄"}, "standard_errors": {}, "definitions": {"valence_offset_eV": "The film's valence edge less the substrate's.", "conduction_offset_eV": "The film's conduction edge less the substrate's.", "work_of_separation_J_per_m2": "The energy to part the interface into two relaxed slabs, with the film still strained.", "shortest_distance_across_A": "The shortest distance between an atom of the substrate and one of the film.", "interface_dipole_eV": "How far joining raises the film's levels against the substrate's, from where a common vacuum level puts them."}, "search": ["the learned potential PET-MAD, with D3's dispersion, relaxed 32 placings, and has a work of separation of 1.08 J/m² for this one", "NbRuSb(100) is made neutral by a partly filled outer plane, and ends, before relaxing and in 2 cells of its face, in Ru, Nb₂Sb₂ at 1.5 Å", "ZnAl₂Te₄ ends, before relaxing and in one cell of its face, in Te₂, ZnAl₂ at 1.6 Å (the cut goes through a plane of Te₄, and leaves it partly filled, with Te₂)"], "other_endings": [], "bonding": "shortest distance across 2.51 Å (Zn–Ru, the film's atom first); contacts within 1.17 times their covalent radii and 0.7 Å of both atoms' shortest: Zn–Ru 1.3 per nm² at 2.51 Å, Al–Ru 1.3 per nm² at 2.63 Å, Te–Nb 2.6 per nm² at 2.73–2.75 Å, Te–Ru 2.6 per nm² at 2.77–2.87 Å", "structure": {"cell_A": [[4.349, 4.349, 0.0], [-8.697, 8.697, 0.0], [0.0, 0.0, 56.0]], "symbols": "Ru Nb Sb Nb Sb Ru Ru Nb Sb Nb Sb Ru Ru Nb Sb Nb Sb Ru Ru Nb Sb Nb Sb Ru Ru Nb Sb Nb Sb Ru Ru Nb Sb Nb Sb Ru Ru Nb Sb Nb Sb Ru Ru Nb Sb Nb Sb Ru Ru Nb Sb Nb Sb Ru Ru Nb Sb Nb Sb Ru Ru Nb Sb Nb Sb Ru Ru Nb Sb Nb Sb Ru Ru Nb Sb Nb Sb Ru Ru Nb Sb Nb Sb Ru Ru Nb Sb Nb Sb Ru Ru Nb Sb Nb Sb Ru Te Te Zn Al Al Te Te Te Te Zn Al Al Te Te Te Te Zn Al Al Te Te Te Te Zn Al Al Te Te Te Te Zn Al Al Te Te Te Te Zn Al Al Te Te", "substrate_atoms": 96, "positions_from_the_learned_potential_A": [[2.18, 4.36, 6.91], [2.18, 2.33, 8.23], [-0.25, 4.35, 7.94], [2.17, 6.37, 8.23], [-8.45, 8.7, 7.94], [0.0, 2.18, 9.65], [0.0, 6.53, 9.65], [-4.33, 4.35, 11.15], [2.18, 6.52, 11.2], [-0.01, 4.35, 11.15], [2.18, 2.18, 11.2], [2.17, 4.35, 12.7], [-2.17, 4.35, 12.7], [2.17, 2.17, 14.24], [0.0, 4.35, 14.24], [2.17, 6.52, 14.24], [0.0, 0.0, 14.24], [-0.0, 2.17, 15.78], [-0.0, 6.52, 15.78], [-4.35, 4.35, 17.32], [2.17, 6.52, 17.32], [0.0, 4.35, 17.32], [2.17, 2.17, 17.32], [2.17, 4.35, 18.85], [-2.17, 4.35, 18.85], [-2.17, 6.52, 20.39], [0.0, 4.35, 20.39], [-2.17, 2.17, 20.39], [0.0, 0.0, 20.39], [0.0, 2.17, 21.93], [0.0, 6.52, 21.93], [-4.35, 4.35, 23.47], [2.17, 6.52, 23.47], [0.0, 4.35, 23.47], [2.17, 2.17, 23.47], [2.17, 4.35, 25.0], [-2.17, 4.35, 25.0], [-2.2, 6.53, 26.57], [-0.0, 4.35, 26.49], [2.16, 6.52, 26.53], [-8.69, 8.7, 26.48], [0.0, 2.16, 28.04], [-0.05, 6.49, 28.07], [-8.55, 8.73, 29.46], [2.14, 6.33, 29.63], [-0.16, 4.3, 29.48], [2.22, 2.35, 29.64], [-2.38, 4.21, 30.97], [-2.17, 8.71, 6.91], [-2.17, 6.68, 8.23], [-4.59, 8.7, 7.94], [-2.17, 10.72, 8.23], [-4.1, 4.35, 7.94], [-4.35, 6.53, 9.65], [-4.35, 10.87, 9.65], [-8.68, 8.7, 11.15], [-2.17, 10.86, 11.2], [-4.36, 8.7, 11.15], [-2.17, 6.53, 11.2], [-2.17, 8.7, 12.7], [-6.52, 8.7, 12.7], [-2.17, 6.52, 14.24], [-4.35, 8.7, 14.24], [-2.17, 10.87, 14.24], [-4.35, 4.35, 14.24], [-4.35, 6.52, 15.78], [-4.35, 10.87, 15.78], [0.0, 0.0, 17.32], [-2.17, 10.87, 17.32], [-4.35, 8.7, 17.32], [-2.17, 6.52, 17.32], [-2.17, 8.7, 18.85], [-6.52, 8.7, 18.85], [2.17, 2.17, 20.39], [-4.35, 8.7, 20.39], [-6.52, 6.52, 20.39], [-4.35, 4.35, 20.39], [-4.35, 6.52, 21.93], [-4.35, 10.87, 21.93], [0.0, 0.0, 23.47], [-2.17, 10.87, 23.47], [-4.35, 8.7, 23.47], [-2.17, 6.52, 23.47], [-2.17, 8.7, 25.0], [-6.52, 8.7, 25.0], [-6.5, 10.87, 26.54], [-4.35, 8.7, 26.55], [-6.5, 6.52, 26.57], [-0.0, 8.69, 26.55], [-4.35, 6.52, 28.09], [-4.31, 10.92, 28.06], [-0.06, 8.63, 29.63], [-6.47, 6.5, 29.76], [-4.26, 8.76, 29.63], [-2.23, 6.55, 29.75], [-6.13, 8.87, 31.03], [-4.51, 8.77, 49.09], [-0.25, 8.72, 48.98], [-6.04, 8.65, 47.1], [-3.04, 4.49, 47.02], [-2.46, 8.77, 47.59], [2.02, 6.5, 46.11], [1.97, 2.31, 46.07], [-2.43, 6.68, 45.84], [-2.33, 10.82, 45.84], [-0.16, 6.55, 44.5], [-4.58, 10.95, 44.51], [-0.18, 2.23, 44.51], [-4.54, 8.68, 43.15], [-0.21, 8.85, 43.13], [4.05, 4.4, 42.98], [-0.13, 4.39, 42.97], [-6.72, 8.75, 41.6], [-2.39, 4.42, 41.6], [-2.38, 8.75, 41.59], [1.99, 6.5, 40.23], [1.96, 2.33, 40.21], [-2.48, 6.58, 40.07], [-2.31, 10.92, 40.06], [-0.19, 6.57, 38.69], [-4.57, 10.94, 38.69], [-0.21, 2.23, 38.68], [-4.54, 8.68, 37.32], [-0.21, 8.85, 37.3], [4.05, 4.4, 37.16], [-0.13, 4.39, 37.15], [-6.74, 8.47, 35.76], [-2.38, 4.62, 35.78], [-2.38, 8.71, 35.75], [1.82, 6.71, 34.51], [2.09, 2.21, 34.82], [-2.4, 6.68, 34.09], [-2.45, 10.73, 34.06], [0.04, 7.42, 32.42], [-4.95, 10.35, 32.77], [-0.14, 2.25, 33.5], [4.22, 4.34, 32.17], [0.18, 4.44, 32.17]], "relaxed_positions_A": [[2.18, 4.36, 6.91], [2.18, 2.33, 8.23], [-0.25, 4.35, 7.94], [2.17, 6.37, 8.23], [-8.45, 8.7, 7.94], [0.0, 2.18, 9.65], [0.0, 6.53, 9.65], [-4.33, 4.35, 11.15], [2.18, 6.52, 11.2], [-0.01, 4.35, 11.15], [2.18, 2.18, 11.2], [2.17, 4.35, 12.7], [-2.17, 4.35, 12.7], [2.17, 2.17, 14.24], [0.0, 4.35, 14.24], [2.17, 6.52, 14.24], [0.0, 0.0, 14.24], [0.0, 2.17, 15.78], [0.0, 6.52, 15.78], [-4.35, 4.35, 17.32], [2.17, 6.52, 17.32], [0.0, 4.35, 17.32], [2.17, 2.17, 17.32], [2.17, 4.35, 18.85], [-2.17, 4.35, 18.85], [-2.17, 6.52, 20.39], [0.0, 4.35, 20.39], [-2.17, 2.17, 20.39], [0.0, 0.0, 20.39], [0.0, 2.17, 21.93], [0.0, 6.52, 21.93], [-4.35, 4.35, 23.47], [2.17, 6.52, 23.47], [0.0, 4.35, 23.47], [2.17, 2.17, 23.47], [2.17, 4.35, 25.0], [-2.17, 4.35, 25.0], [-2.19, 6.54, 26.55], [-0.0, 4.35, 26.51], [2.17, 6.53, 26.54], [-8.7, 8.71, 26.51], [0.0, 2.18, 28.06], [-0.02, 6.52, 28.05], [-8.63, 8.74, 29.56], [2.14, 6.39, 29.64], [-0.11, 4.34, 29.55], [2.2, 2.34, 29.67], [-2.42, 4.33, 30.91], [-2.17, 8.71, 6.91], [-2.17, 6.68, 8.23], [-4.59, 8.7, 7.94], [-2.17, 10.72, 8.23], [-4.1, 4.35, 7.94], [-4.35, 6.53, 9.65], [-4.35, 10.87, 9.65], [-8.68, 8.7, 11.15], [-2.17, 10.86, 11.2], [-4.36, 8.7, 11.15], [-2.17, 6.53, 11.2], [-2.17, 8.7, 12.7], [-6.52, 8.7, 12.7], [-2.17, 6.52, 14.24], [-4.35, 8.7, 14.24], [-2.17, 10.87, 14.24], [-4.35, 4.35, 14.24], [-4.35, 6.52, 15.78], [-4.35, 10.87, 15.78], [0.0, 0.0, 17.32], [-2.17, 10.87, 17.32], [-4.35, 8.7, 17.32], [-2.17, 6.52, 17.32], [-2.17, 8.7, 18.85], [-6.52, 8.7, 18.85], [2.17, 2.17, 20.39], [-4.35, 8.7, 20.39], [-6.52, 6.52, 20.39], [-4.35, 4.35, 20.39], [-4.35, 6.52, 21.93], [-4.35, 10.87, 21.93], [0.0, 0.0, 23.47], [-2.17, 10.87, 23.47], [-4.35, 8.7, 23.47], [-2.17, 6.52, 23.47], [-2.17, 8.7, 25.0], [-6.52, 8.7, 25.0], [-6.52, 10.88, 26.55], [-4.35, 8.72, 26.55], [-6.51, 6.53, 26.56], [-0.0, 8.71, 26.54], [-4.36, 6.55, 28.07], [-4.33, 10.92, 28.08], [-0.07, 8.7, 29.6], [-6.51, 6.52, 29.69], [-4.26, 8.77, 29.64], [-2.19, 6.63, 29.65], [-6.21, 8.81, 31.03], [-4.62, 8.56, 49.36], [-0.36, 8.52, 49.26], [-6.15, 8.44, 47.37], [-3.15, 4.28, 47.29], [-2.56, 8.56, 47.86], [1.91, 6.29, 46.38], [1.86, 2.1, 46.35], [-2.54, 6.47, 46.11], [-2.44, 10.61, 46.11], [-0.27, 6.34, 44.77], [-4.69, 10.75, 44.78], [-0.29, 2.02, 44.78], [-4.64, 8.47, 43.42], [-0.32, 8.64, 43.4], [3.94, 4.2, 43.25], [-0.24, 4.18, 43.24], [-6.82, 8.54, 41.87], [-2.5, 4.21, 41.87], [-2.49, 8.54, 41.87], [1.88, 6.3, 40.51], [1.86, 2.12, 40.49], [-2.58, 6.37, 40.34], [-2.41, 10.71, 40.33], [-0.3, 6.36, 38.96], [-4.67, 10.73, 38.96], [-0.32, 2.02, 38.96], [-4.64, 8.47, 37.6], [-0.32, 8.64, 37.58], [3.94, 4.2, 37.43], [-0.24, 4.18, 37.42], [-6.83, 8.29, 36.0], [-2.51, 4.4, 36.07], [-2.49, 8.49, 35.99], [1.9, 6.39, 34.92], [2.08, 2.04, 35.0], [-2.51, 6.4, 34.4], [-2.56, 10.52, 34.28], [0.95, 7.03, 32.54], [-5.05, 10.28, 32.88], [-0.14, 2.16, 33.72], [4.27, 4.28, 32.29], [-0.02, 4.38, 32.3]], "largest_force_eV_per_A": 0.059}, "notes_on_the_results": {"warnings": ["The slab of NbRuSb carries a field, by which its levels are put 0.14 eV higher at the interface than in its middle. The values are less sure for that.", "Alone, the slab of NbRuSb has states deep in its gap, as a face that isn't fully reconstructed does. Its bare levels, the dipole and the work may therefore be far from a real surface's, and so may the line-up where the crystals hardly bond.", "The slab of ZnAl₂Te₄ carries a field, by which its levels are put 0.22 eV higher at the interface than in its middle. The values are less sure for that.", "ZnAl₂Te₄'s bare levels, and so the dipole, are those of its partly filled plane, and may be far from a real surface's. So may the line-up, where the crystals hardly bond.", "The joined cell has next to no gap in r²SCAN, so the offsets depend on how the states there are filled.", "The joined cell has rearranged, moving an atom of Zn in ZnAl₂Te₄ by 1.5 Å, and another search could end elsewhere."]}, "run_times": ["structure search with the learned potential PET-MAD and D3 (138 atoms): 243 s on 16 vCPUs (AMD EPYC).", "r²SCAN+rVV10 potentials and edges of a bulk crystal in our DFT code, 2 runs (3 to 7 atoms): 7 to 11 s each on 16 vCPUs (Intel Xeon).", "HSE06 band edges of a bulk crystal in our DFT code, 2 runs (3 to 7 atoms): 9 s each on 16 vCPUs (AMD EPYC).", "r²SCAN+rVV10 relaxation of a slab in our DFT code, 3 runs (42 to 138 atoms): 44 to 1,022 s each on 16 vCPUs (AMD EPYC, Intel Xeon).", "r²SCAN+rVV10 single point of a slab in our DFT code, 3 runs (42 to 138 atoms): 18 to 163 s each on 16 vCPUs (AMD EPYC)."]}